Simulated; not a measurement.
{"material": "R-3m Bi₂Se₃(0001) on P4/nmm LaOF(101)", "family": "junctions of semiconductors and insulators", "design": {"substrate": "LaOF", "film": "Bi2Se3", "fit": 1}, "method": "One abrupt interface between two stoichiometric slabs in vacuum, at 0 K, with the film strained to the substrate. Indices are on the axes of each space group's standard setting. Each crystal was relaxed beforehand in r²SCAN+rVV10 in VASP. The learned potential PET-MAD ranked its faces and endings, and with D3 chose the arrangement, and but for magnetic metals and some other magnets set the film's thinning and inner displacements and each slab's far face, which DFT holds as they are. r²SCAN+rVV10 in our DFT code (PAW, 480 eV, dipole correction) relaxed up to 6 Å on each side of the interface, and the same atoms of each slab alone, for up to three pairs of endings. The values are those of the pair with the highest work of separation less the cost of its two cuts, which is the potential's less what the bare slabs gain in DFT. Band edges are those of the unstrained bulk crystals in HSE06, plus any spin–orbit shift, lined up by the atoms' potentials in each slab's middle, and followed to the interface along any field there. The spin–orbit shifts of Bi₂Se₃ are HSE06's own, on that build. They're how far the whole zone's edges move, against the mean potential, when the coupling is turned on. The spin–orbit shifts of LaOF are from r²SCAN in VASP.", "check_against_measurements": {"summary": "The valence offsets were compared with published measurements on 103 pairs, whatever face was measured, and the conduction offsets on 40, many of them derived from measured gaps. They were 0.91 and 0.93 eV off (root mean square). Half of the valence offsets were within 0.38 eV, but 19 missed by over 1 eV, and the worst by 3.9 eV. Sorted afterwards, those with a face that is said to be made neutral by a partly filled plane, or with a warning of a field, did no better than predicting no change, and those with a gap of over 6 eV were about 1.2 eV off. The work and the dipole are unchecked. About a fifth of the library was added after this comparison: most of its magnets, ordered alloys and semimetals, every crystal of over 24 atoms, and those with Pr, Nd or a noble gas.", "properties": {"valence offset": {"bar": "missed, with a mean error in a change of 0.92 eV, against a bar of 0.35 and 1.76 for predicting no change", "least_change_taken_as_resolved": "0.95 eV"}, "conduction offset": {"bar": "missed, with a mean error in a change of 0.70 eV, against a bar of 0.35 and 1.42 for predicting no change", "least_change_taken_as_resolved": "0.95 eV"}}}, "known_limit": "Our DFT code often warns that a k-mesh, which is shifted off Γ, lacks the crystal's symmetry. For 107 bulk crystals with that warning, the HSE06 gaps were within 0.1 eV of VASP's. Its effect on the slabs is untested.", "warnings": ["Nothing tests how far the two crystals would react in time, or whether this interface could be grown. Other faces, endings or oxygen contents can give very different values."], "caution": "Some of these results are doubtful; see the notes after them.", "substrate": {"formula": "LaOF", "space_group": "P4/nmm", "lattice_lengths_A": [4.059, 4.059, 5.797], "face": "(101)", "cells_in_the_ending": 1, "outer_planes_before_relaxing": "OF, La₂ at 0.8 Å, OF at 1.7 Å", "on_the_relaxed_bare_face": "each element's outermost atom lies at a depth of 0.0 Å for O, 0.0 Å for F and 0.7 Å for La", "hse06_gap_eV": 6.38, "r2scan_rvv10_gap_without_spin_orbit_coupling_eV": 5.02, "spin_orbit_coupling_included": true, "bare_ionisation_energy_eV": 6.68, "bare_electron_affinity_eV": 0.3}, "film": {"formula": "Bi2Se3", "space_group": "R-3m", "lattice_lengths_A": [4.148, 4.148, 29.205], "face": "(0001)", "cells_in_the_ending": 1, "outer_planes_before_relaxing": "Se, Bi at 1.6 Å", "on_the_relaxed_bare_face": "each element's outermost atom lies at a depth of 0.0 Å for Se and 1.6 Å for Bi", "note": "The lattice lengths are the unstrained crystal's, and the bare levels the strained film's.", "hse06_gap_eV": null, "r2scan_rvv10_gap_without_spin_orbit_coupling_eV": 0.57, "spin_orbit_coupling_included": true, "bare_ionisation_energy_eV": null, "bare_electron_affinity_eV": null}, "fit": "2 cells of Bi₂Se₃(0001) on 1 of LaOF(101), with [1-210] along [010], in 28.7 Å² and 66 atoms; the film is strained by −1.5% and −2.1% in the plane and +1.9% along its normal", "values": {"valence_offset_eV": null, "conduction_offset_eV": null, "work_of_separation_J_per_m2": 0.37, "shortest_distance_across_A": 3.29, "interface_dipole_eV": 0.07, "alignment": null}, "standard_errors": {}, "definitions": {"valence_offset_eV": "The film's valence edge less the substrate's.", "conduction_offset_eV": "The film's conduction edge less the substrate's.", "work_of_separation_J_per_m2": "The energy to part the interface into two relaxed slabs, with the film still strained.", "shortest_distance_across_A": "The shortest distance between an atom of the substrate and one of the film.", "interface_dipole_eV": "How far joining raises the film's levels against the substrate's, from where a common vacuum level puts them."}, "search": ["the learned potential PET-MAD, with D3's dispersion, relaxed 32 placings, and has a work of separation of 0.51 J/m² for this one", "LaOF ends, before relaxing and in one cell of its face, in OF, La₂ at 0.8 Å, OF at 1.7 Å", "Bi₂Se₃ ends, before relaxing and in one cell of its face, in Se, Bi at 1.6 Å"], "other_endings": [], "bonding": "shortest distance across 3.29 Å (Se–O, the film's atom first); contacts within 1.17 times their covalent radii and 0.7 Å of both atoms' shortest: Se–La 3.5 per nm² at 3.72 Å", "structure": {"cell_A": [[4.059, 0.0, 0.0], [0.0, 7.077, 0.0], [0.0, 0.0, 60.48]], "symbols": "O F La La O F O F La La O F O F La La O F O F La La O F O F La La O F O F La La O F Se Bi Se Bi Se Se Bi Se Bi Se Se Bi Se Bi Se Se Bi Se Bi Se Se Bi Se Bi Se Se Bi Se Bi Se", "substrate_atoms": 36, "positions_from_the_learned_potential_A": [[2.03, 1.32, 6.56], [0.0, 4.91, 6.58], [0.0, 0.35, 7.24], [2.03, 3.52, 7.45], [0.0, 2.5, 8.2], [2.03, 6.05, 8.23], [2.03, 3.67, 9.82], [0.0, 0.15, 9.8], [4.06, 2.65, 10.55], [2.03, 5.86, 10.77], [0.0, 4.84, 11.5], [2.03, 1.3, 11.5], [2.03, 6.01, 13.16], [0.0, 2.47, 13.16], [0.0, 4.98, 13.88], [2.03, 1.12, 14.1], [0.0, 0.09, 14.82], [2.03, 3.63, 14.82], [2.03, 1.26, 16.49], [0.0, 4.8, 16.49], [0.0, 0.23, 17.21], [2.03, 3.45, 17.43], [0.0, 2.42, 18.15], [2.03, 5.96, 18.15], [2.03, 3.58, 19.81], [0.0, 0.05, 19.81], [4.06, 2.57, 20.56], [2.02, 5.78, 20.78], [4.06, 4.76, 21.5], [2.03, 1.21, 21.49], [2.03, 5.93, 23.11], [4.06, 2.37, 23.06], [4.05, 4.91, 23.89], [2.03, 1.01, 24.07], [4.05, 0.04, 24.66], [2.03, 3.51, 24.57], [2.01, 3.5, 53.92], [2.01, 1.15, 52.34], [4.04, 2.33, 50.37], [4.04, 7.06, 48.43], [2.01, 1.16, 46.83], [4.03, 2.33, 44.04], [4.03, 7.06, 42.44], [2.01, 1.16, 40.47], [4.04, 2.34, 38.5], [4.04, 7.06, 36.91], [2.0, 1.16, 34.12], [4.03, 2.34, 32.52], [4.03, 7.08, 30.53], [1.99, 1.18, 28.61], [4.03, 2.38, 27.0], [4.04, 7.04, 53.92], [4.04, 4.68, 52.34], [2.01, 5.87, 50.37], [2.01, 3.52, 48.43], [4.04, 4.7, 46.83], [2.0, 5.87, 44.04], [2.0, 3.52, 42.44], [4.03, 4.7, 40.47], [2.01, 5.88, 38.5], [2.01, 3.52, 36.91], [4.03, 4.69, 34.12], [2.0, 5.88, 32.52], [2.0, 3.52, 30.54], [4.02, 4.71, 28.6], [2.0, 5.88, 27.01]], "relaxed_positions_A": [[2.03, 1.32, 6.56], [0.0, 4.91, 6.58], [0.0, 0.35, 7.24], [2.03, 3.52, 7.45], [0.0, 2.5, 8.2], [2.03, 6.05, 8.23], [2.03, 3.67, 9.82], [0.0, 0.15, 9.8], [4.06, 2.65, 10.55], [2.03, 5.86, 10.77], [0.0, 4.84, 11.5], [2.03, 1.3, 11.5], [2.03, 6.01, 13.16], [0.0, 2.47, 13.16], [0.0, 4.98, 13.88], [2.03, 1.12, 14.1], [0.0, 0.09, 14.82], [2.03, 3.63, 14.82], [2.03, 1.26, 16.49], [0.0, 4.8, 16.49], [0.0, 0.23, 17.21], [2.03, 3.45, 17.43], [0.0, 2.42, 18.15], [2.03, 5.96, 18.15], [2.03, 3.58, 19.81], [0.0, 0.05, 19.81], [4.06, 2.56, 20.54], [2.03, 5.78, 20.75], [4.06, 4.76, 21.49], [2.03, 1.2, 21.5], [2.03, 5.93, 23.11], [4.06, 2.36, 23.07], [4.06, 4.9, 23.85], [2.03, 1.01, 24.04], [4.06, 0.04, 24.72], [2.03, 3.5, 24.65], [2.01, 3.5, 53.96], [2.01, 1.15, 52.39], [4.04, 2.34, 50.42], [4.04, 7.06, 48.47], [2.01, 1.17, 46.87], [4.04, 2.34, 44.08], [4.04, 7.06, 42.49], [2.01, 1.16, 40.52], [4.04, 2.34, 38.55], [4.04, 7.06, 36.95], [2.01, 1.16, 34.16], [4.04, 2.34, 32.56], [4.04, 7.07, 30.6], [2.01, 1.17, 28.65], [4.04, 2.36, 27.04], [4.04, 7.04, 53.96], [4.04, 4.69, 52.39], [2.02, 5.87, 50.42], [2.01, 3.52, 48.47], [4.04, 4.71, 46.87], [2.01, 5.88, 44.08], [2.01, 3.52, 42.49], [4.04, 4.7, 40.52], [2.01, 5.88, 38.55], [2.01, 3.53, 36.95], [4.04, 4.7, 34.16], [2.01, 5.88, 32.56], [2.01, 3.52, 30.61], [4.04, 4.71, 28.63], [2.01, 5.89, 27.04]], "largest_force_eV_per_A": 0.019}, "notes_on_the_results": {"warnings": ["Over the whole zone, and with spin–orbit coupling, HSE06 leaves Bi₂Se₃ next to no gap, so it has no band edges to line up."], "why_null": "Values of hse06_gap_eV, bare_ionisation_energy_eV, bare_electron_affinity_eV, valence_offset_eV, conduction_offset_eV and alignment that aren't known to be sound are left out."}, "run_times": ["structure search with the learned potential PET-MAD and D3 (66 atoms): 108 s on 16 vCPUs (AMD EPYC).", "r²SCAN+rVV10 potentials and edges of a bulk crystal in our DFT code, 2 runs (5 to 6 atoms): 4 to 10 s each on 16 vCPUs (AMD EPYC, Intel Xeon).", "HSE06 band edges of a bulk crystal in our DFT code, 2 runs (5 to 6 atoms): 8 to 9 s each on 16 vCPUs (AMD EPYC).", "r²SCAN+rVV10 relaxation of a slab in our DFT code, 3 runs (30 to 66 atoms): 16 to 236 s each on 16 vCPUs (AMD EPYC, Intel Xeon).", "r²SCAN+rVV10 single point of a slab in our DFT code, 3 runs (30 to 66 atoms): 29 to 110 s each on 16 vCPUs (AMD EPYC, Intel Xeon).", "HSE06 band edges of LaOF, at listed points and over the zone, in our DFT code (6 atoms): 26 s on 16 vCPUs (AMD EPYC).", "HSE06 band edges of Bi₂Se₃, at listed points and over the zone, in our DFT code (5 atoms): 15 s on 16 vCPUs (AMD EPYC).", "HSE06 band edges of Bi₂Se₃ over the zone, without and with spin–orbit coupling, each started from r²SCAN, in our DFT code (5 atoms): 351 s on 16 vCPUs (Intel Xeon)."]}